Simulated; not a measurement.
{"reaction": "Ti(N(CH3)2)2Cl2 + AlH3 → TiH(N(CH3)2)Cl2 + AlH2(N(CH3)2)", "what": "Exchange of ligands in the gas: N(CH3)2 on Ti changes places with H on the Al of AlH3.", "about": "One reaction of two uncharged molecules in the gas. The first is a precursor for atomic layer or chemical vapour deposition, a fragment of one or the product of its earlier exchanges, and the other a co-reactant, etchant, by-product or radical that it may meet. Such reactions run where doses overlap, and are only analogues of those on a surface. The reaction was listed by rule, so the same pair may react faster in another way, and its molecules may never have been made. Each is taken as a monomer, though some, such as BH3 and many of Al's, dimerise. Formulas show which atoms are joined, and no multiple bonds.", "method": {"program": "PySCF 2.15.1, in Gaussian basis sets with density fitting. Elements beyond Kr have scalar-relativistic core potentials, and lighter ones no relativity.", "search": "The learned potential OrbMol-v2 searched each molecule's shapes, conformers and spins. It sought the path from random guesses with the bonds half made, and by drawing the free molecules together, and followed each saddle down on both sides. Isomers of one complex are taken to interconvert freely.", "structures": "The lowest few forms of each molecule and the lowest path's saddles were relaxed in ωB97X-D3(BJ), in def2-TZVP with def2-SVP on C and H. So were that path's intermediates, and the reactants' complex and the deepest one where the potential binds them by over 34 kJ/mol, in one whole spin. That functional also gave the harmonic vibrations (by finite differences), the dipoles, the Mayer bond orders and the Hirshfeld charges, whose free atoms are spherical, spin-restricted Hartree–Fock ones.", "energies": "Single points on those structures in def2-TZVPD, with no counterpoise correction. ωB97M-V is the main method, and each molecule has the spin that is lowest in it. Open shells are unrestricted, and so is a singlet saddle, pair's complex or molecule with a partly filled d shell, where ωB97X-D3(BJ) finds that lower. Those states were tested for stability only in that functional, from which the others start. The d⁰ molecules of Cr, Ru and Os were tested too, unless a doubt says otherwise, but are taken as open shells only where all four functionals prefer that by 8 kJ/mol or more, since exact exchange favours it. Other singlet molecules are restricted and untested. r²SCAN has no exact exchange, and usually puts barriers too low. Spin–orbit coupling is left out, but for the levels of free O, OH and halogen atoms, which are from separate first-order PBE0 runs in our DFT code.", "CCSD(T)": "On restricted Hartree–Fock orbitals with a frozen core, in def2-TZVPP, plus MP2's change on going to def2-QZVPP. It isn't extrapolated to a complete basis. Transition metals' outer s and p shells, and the d shells of Ga to Br and In to I, are correlated in these valence bases with no counterpoise correction, which overbinds their saddles and complexes (by up to 26 kJ/mol, or 39%, in a few tests in MP2).", "thermal_terms": "Ideal gases at 1 bar, of rigid rotors with unscaled harmonic vibrations, each in one conformer. The entropy of modes under about 100 cm⁻¹ is damped by Grimme's formula. All the methods share these terms.", "rates": "Transition-state theory from the free reactants over each saddle, with Eckart's tunnelling. That is in series with their meeting, as hard spheres 5 Å across, and with the products' parting, by detailed balance with such a meeting (or for a single product, with its falling apart at kT/h). They're forward rates, in the limit of high pressure, with any complex in a steady state. An error of 10 kJ/mol changes one eightfold at 300 °C. The shared entropies' error can be tenfold too, and isn't in the spread."}, "known_errors": ["Against measurements on small molecules, ωB97M-V missed three of our five marks. Its reaction enthalpies are off by 7 kJ/mol on average (8%) in 27 cases with no transition metal, which passed, and by 20 (24%) in 14 with one, which missed. Its 16 rates of abstraction are off threefold on average, which passed. Its 12 other rates are off twentyfold, and their changes between like cases by 106%, which missed. The worst are its only two of transition metals: Ti(NMe2)4 with NH3 is ten million times too slow, for no known reason, and Fe(CO)4 with H2, which changes spin, 20,000 times too fast. Its 20 activation energies are off by 7 kJ/mol (42%), which missed. In that order CCSD(T), which lacks that Ti case, is off by 6%, 16%, elevenfold, eightfold and 21%. Four more cases have no calculated rate. Nearly all the rates are of silanes and germanes, and none is of Mo, W, Ru, Rh or Ir, nor of an exchange between centres, a silylation, an addition to an oxo or a transfer of O.", "In 47 random cases with a rate, most of them small, a separate search from other random starts gave one over ten times higher in 1 (2%), by 300,000 times, and over ten times lower in 2.", "DFT refines only the potential's lowest saddle for a stage, unless that fails. "], "molecules": {"Ti(N(CH3)2)2Cl2": {"spin": "singlet", "reacting_bonds": ["Ti–N 1.84 Å, order 1.15"], "dipole_D": 4.69, "symmetry_number": 1}, "AlH3": {"spin": "singlet", "reacting_bonds": ["Al–H 1.59 Å, order 0.95"], "charges_e": ["Al +0.49"], "dipole_D": 0.0, "symmetry_number": 6}, "TiH(N(CH3)2)Cl2": {"spin": "singlet", "reacting_bonds": ["Ti–H 1.67 Å, order 0.95"], "dipole_D": 4.1, "symmetry_number": 1}, "AlH2(N(CH3)2)": {"spin": "singlet", "reacting_bonds": ["Al–N 1.77 Å, order 1.20"], "charges_e": ["Al +0.49"], "dipole_D": 1.06, "symmetry_number": 2}}, "reaction_enthalpy_at_298_K_kJ_mol": {"ωB97M-V": 22.0, "PW6B95-D3(BJ)": 29.7, "PBE0-D3(BJ)": 32.1, "r²SCAN-D4": 34.4, "CCSD(T)": 35.8, "range": "13.8 kJ/mol, 45% of their mean size", "signs": "agree"}, "of_which_zero_point_kJ_mol": 5.1, "reaction_entropy_at_298_K_J_mol_K": 22.6, "ωB97M-V_reaction_free_energy_at_1_bar_kJ_mol": {"100 °C": 12.9, "200 °C": 9.8, "300 °C": 6.5, "400 °C": 3.2}, "paths": [{"whole_spin": "singlet", "tries": 88, "path": "The lowest found. A lower one may exist.", "stages": [{"no_barrier": "On the potential the free reactants can fall together into an intermediate with both the old and the new bonds with no barrier. ωB97X-D3(BJ) single points at 19 places on that approach, from +3 to -131 kJ/mol over those molecules in their lowest spins, show none over 4 kJ/mol, though one between two of them wouldn't show, and that functional and basis tend to bind more than ωB97M-V does."}, {"no_barrier": "On the potential the free products can fall together into an intermediate with both the old and the new bonds with no barrier. ωB97X-D3(BJ) single points at 19 places on that approach, from +3 to -198 kJ/mol over those molecules in their lowest spins, show none over 4 kJ/mol, though one between two of them wouldn't show, and that functional and basis tend to bind more than ωB97M-V does."}], "lowest_complexes_found": [{"what": "an intermediate with both the old and the new bonds", "enthalpy_over_the_free_reactants_at_298_K_kJ_mol": {"ωB97M-V": -129.4, "PW6B95-D3(BJ)": -135.6, "PBE0-D3(BJ)": -134.6, "r²SCAN-D4": -131.9, "range": "6.2 kJ/mol, 5% of their mean size", "signs": "agree"}, "entropy_at_298_K_J_mol_K": -179.3, "parting": ["Ti–N 2.07 Å, order 0.63", "Al–H 1.68 Å, order 0.53"], "forming": ["Ti–H 1.92 Å, order 0.42", "Al–N 1.93 Å, order 0.65"], "other_bonds_between_the_two": ["Ti–Al 2.81 Å, order 0.23"], "charge_on_the_first_reactants_atoms_e": 0.11}, {"what": "the reactants' complex", "enthalpy_over_the_free_reactants_at_298_K_kJ_mol": {"ωB97M-V": -90.4, "PW6B95-D3(BJ)": -99.4, "PBE0-D3(BJ)": -97.4, "r²SCAN-D4": -95.8, "range": "9.0 kJ/mol, 9% of their mean size", "signs": "agree"}, "entropy_at_298_K_J_mol_K": -163.4, "parting": ["Ti–N 1.84 Å, order 1.26", "Al–H 1.66 Å, order 0.52"], "forming": ["Ti–H 1.87 Å, order 0.39", "Al–N 3.42 Å, order 0.00"], "other_bonds_between_the_two": ["Ti–Al 2.95 Å, order 0.20", "Cl–Al 2.24 Å, order 0.69"], "charge_on_the_first_reactants_atoms_e": 0.11}]}], "rates": {"no_saddle": "The methods enter only by the reaction's free energy, so their agreement says nothing of the rate's error.", "°C": [100, 200, 300, 400], "log10_rate_constant_cm3_per_molecule_and_s": {"ωB97M-V": [-11.3, -10.6, -10.1, -9.8], "PW6B95-D3(BJ)": [-12.4, -11.4, -10.7, -10.3], "PBE0-D3(BJ)": [-12.7, -11.7, -10.9, -10.4], "r²SCAN-D4": [-13.1, -11.9, -11.2, -10.6], "CCSD(T)": [-13.3, -12.1, -11.3, -10.7], "range": [2.0, 1.5, 1.2, 0.9]}, "ωB97M-V_log10_chance_per_collision": [-2.0, -1.3, -0.8, -0.5], "ωB97M-V_limited_at_300_°C_by": "the products' parting, so this is only a ceiling, and the need to line up can make the real rate far lower"}, "doubts": ["Some of these results are doubtful; see the notes after them."], "notes_on_the_results": {"doubts": ["At 100 °C and 1 bar a complex's free energy in ωB97M-V is 63 kJ/mol under both the free reactants' and the products'. So once collisions have cooled it the pair can be held there, and the products may come far more slowly than this rate, which counts only free reactants."]}, "run_times": ["search over shapes, conformers and spins, with the learned potential OrbMol-v2, 4 runs (4 to 21 atoms): 13 to 84 s each on 4 vCPUs (AMD EPYC, Intel Xeon).", "ωB97X-D3(BJ) relaxations and vibrations, and single points in four functionals, in PySCF, 2 runs (13 to 21 atoms): 559 to 2,539 s each on 8 vCPUs (AMD EPYC, Intel Xeon).", "ωB97X-D3(BJ) relaxations and vibrations, and single points in four functionals, in PySCF, 2 runs (4 to 12 atoms): 15 to 282 s each on 4 vCPUs (AMD EPYC).", "search for a reaction's path, with the learned potential OrbMol-v2 (25 atoms): 1,128 s on 16 vCPUs (AMD EPYC).", "ωB97X-D3(BJ) single points along a path, in PySCF, 2 runs (25 atoms): 445 to 587 s each on 16 vCPUs (AMD EPYC).", "ωB97X-D3(BJ) relaxation of a complex, its vibrations, and single points in four functionals, in PySCF, 2 runs (25 atoms): 2,464 to 3,585 s each on 16 vCPUs (AMD EPYC).", "CCSD(T) in a triple-zeta basis, and MP2 in that and a quadruple-zeta one, in PySCF (21 atoms): 10,412 s on 32 vCPUs (AMD EPYC).", "CCSD(T) in a triple-zeta basis, and MP2 in that and a quadruple-zeta one, in PySCF (4 atoms): 7 s on 4 vCPUs (AMD EPYC).", "CCSD(T) in a triple-zeta basis, and MP2 in that and a quadruple-zeta one, in PySCF (13 atoms): 1,582 s on 16 vCPUs (AMD EPYC).", "CCSD(T) in a triple-zeta basis, and MP2 in that and a quadruple-zeta one, in PySCF (12 atoms): 265 s on 8 vCPUs (AMD EPYC)."]}